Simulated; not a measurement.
{"material": "C2/m CuAl(001) on C2/m Ga₂O₃(100)", "family": "metals on semiconductors and insulators", "design": {"substrate": "Ga2O3", "film": "CuAl", "fit": 1}, "method": "One abrupt interface between two stoichiometric slabs in vacuum, at 0 K, with the film strained to the substrate. Indices are on the axes of each space group's standard setting. Each crystal was relaxed beforehand in r²SCAN+rVV10 in VASP. The learned potential PET-MAD ranked its faces and endings, and with D3 chose the arrangement, and but for magnetic metals and some other magnets set the film's thinning and inner displacements and each slab's far face, which DFT holds as they are. r²SCAN+rVV10 in our DFT code (PAW, 480 eV, dipole correction) relaxed up to 6 Å on each side of the interface, and the same atoms of each slab alone, for up to three pairs of endings. The values are those of the pair with the highest work of separation less the cost of its two cuts, which is the potential's less what the bare slabs gain in DFT. Band edges are those of the unstrained bulk crystals in HSE06, plus any spin–orbit shift from r²SCAN in VASP, lined up by the atoms' potentials in each slab's middle, and followed to the interface along any field there.", "check_against_measurements": {"summary": "The barriers were compared with published measurements on 249 pairs, whatever face was measured and with a pair's two barriers related by its measured gap, and were 0.45 eV off for electrons and 0.53 for holes (root mean square), with the largest misses on wide gaps. Their differences between two substrates under one metal beat predicting none, though for electrons only narrowly without the gaps of over 5 eV, but those between two metals on one substrate didn't: they were 0.44 eV off against 0.38, though 70% of those measured at 0.2 eV or more had the right sign. The works were compared with those of 62 pairs, mostly from liquid drops on ceramics or glass and then raised by 28% (the median by which the solid metals' calculated surface energies exceed their liquids' measured surface tensions), and were 0.76 J/m² too high on average, most of all on nitrides, SiC and diamond, and their differences were worse than predicting none (1.04 against 0.54 J/m²). The dipole is unchecked. Where two metals' barriers were calculated to differ by 0.65 eV or more, the measured difference was typically a third of that, so a ranking of metals is the calculation's, and may not hold in real contacts. The 25 electron barriers that were calculated at 0.6 eV or less, with 1.5 eV or more for holes, were 0.5 eV too low on average. About a fifth of the library was added after this comparison: most of its magnets, ordered alloys and semimetals, every crystal of over 24 atoms, and those with Pr, Nd or a noble gas. Eleven electron barriers with those metals, seven of them Cr's, were then 0.77 eV off, or 0.43 without Cr on BN, which was 2.2 eV too low. Three more were stopped unfinished.", "properties": {"electron barrier": {"bar": "missed, with an error in a change of substrate of 0.63 eV, against a bar of 0.40 and 1.31 for predicting no change", "least_change_taken_as_resolved": "0.65 eV"}, "hole barrier": {"bar": "missed, with an error in a change of substrate of 0.80 eV, against a bar of 0.40 and 1.71 for predicting no change", "least_change_taken_as_resolved": "0.8 eV"}}, "failed": {"a barrier's change between two metals on one substrate": "an error of 0.44 eV, against a bar of 0.40 and 0.38 for predicting no change", "work of separation": "an error in a change of 1.04 J/m², against a bar of 0.45 and 0.54 for predicting no change"}}, "known_limit": "Against measurements of liquid metals on crystals with a gap, this method's works of separation did worse than predicting no change. They are those of ideal, clean faces, and can be many times the measured ones, above all on diamond, SiC and nitrides. Our DFT code often warns that a k-mesh, which is shifted off Γ, lacks the crystal's symmetry. For 107 bulk crystals with that warning, the HSE06 gaps were within 0.1 eV of VASP's. Its effect on the slabs is untested.", "warnings": ["Nothing tests how far the two crystals would react in time, or whether this interface could be grown. Other faces, endings or oxygen contents can give very different values."], "caution": "Some of these results are doubtful; see the notes after them.", "substrate": {"formula": "Ga2O3", "space_group": "C2/m", "lattice_lengths_A": [12.235, 3.04, 5.807], "face": "(100)", "cells_in_the_ending": 1, "outer_planes_before_relaxing": "GaO₂, Ga at 1.0 Å, O₂ at 2.1 Å", "on_the_relaxed_bare_face": "each element's outermost atom lies at a depth of 0.0 Å for O and 0.3 Å for Ga", "hse06_gap_eV": 4.17, "r2scan_rvv10_gap_without_spin_orbit_coupling_eV": 2.97, "spin_orbit_coupling_included": true, "bare_ionisation_energy_eV": 8.13, "bare_electron_affinity_eV": 3.96}, "film": {"formula": "CuAl", "space_group": "C2/m", "lattice_lengths_A": [11.932, 4.062, 6.834], "face": "(001)", "cells_in_the_ending": 1, "outer_planes_before_relaxing": "CuAl₂, Cu₂ at 1.3 Å, Al₂ at 2.7 Å", "on_the_relaxed_bare_face": "each element's outermost atom lies at a depth of 0.0 Å for Al and 0.0 Å for Cu", "note": "The lattice lengths are the unstrained crystal's, and the bare levels the strained film's.", "bare_work_function_eV": 3.95}, "fit": "3 cells of CuAl(001) on 4 of Ga₂O₃(100), with [1-30] along [021], in 70.6 Å² and 250 atoms; the film is strained by −0.2% and −2.7% in the plane and +1.5% along its normal", "values": {"electron_barrier_eV": -0.03, "hole_barrier_eV": 4.2, "work_of_separation_J_per_m2": 1.31, "shortest_distance_across_A": 1.84, "interface_dipole_eV": 0.02}, "standard_errors": {"electron_barrier_eV": 0.2, "hole_barrier_eV": 0.2, "interface_dipole_eV": 0.2}, "definitions": {"electron_barrier_eV": "The substrate's conduction edge less the Fermi level.", "hole_barrier_eV": "The Fermi level less the substrate's valence edge.", "work_of_separation_J_per_m2": "The energy to part the interface into two relaxed slabs, with the film still strained.", "shortest_distance_across_A": "The shortest distance between an atom of the substrate and one of the film.", "interface_dipole_eV": "How far joining raises the film's levels against the substrate's, from where a common vacuum level puts them.", "standard_errors": "Rough allowances for tied endings, a field in a slab, charge in r²SCAN's bands or a semimetal's gap on the k-mesh. They aren't statistical, and leave out the method's own error."}, "search": ["the learned potential PET-MAD, with D3's dispersion, relaxed 48 placings of 3 pairs of endings, and has a work of separation of 1.58 J/m² for this one", "Ga₂O₃ ends, before relaxing and in one cell of its face, in GaO₂, Ga at 1.0 Å, O₂ at 2.1 Å", "CuAl ends, before relaxing and in one cell of its face, in CuAl₂, Cu₂ at 1.3 Å, Al₂ at 2.7 Å"], "other_endings": ["in the same DFT with CuAl ending in Cu₂, Al₂ at 1.4 Å, Al at 1.7 Å, Cu₂ at 3.0 Å, which ranks 0.44 J/m² behind: electron barrier 0.19 eV, hole barrier 3.97 eV, dipole +0.25 eV and work of separation 0.86 J/m², with a bare work function of 4.41 eV for CuAl and Cu–O nearest across (its joined cell's furthest atom, of Al, moved 0.21 Å; less sure, for charge in r²SCAN's own bands)", "in the same DFT with CuAl ending in Cu₂, CuAl₂ at 1.3 Å, Cu₂ at 2.7 Å, which ranks 0.64 J/m² behind: electron barrier 0.26 eV, hole barrier 3.91 eV, dipole +0.58 eV and work of separation 0.74 J/m², with a bare work function of 4.80 eV for CuAl and Cu–O nearest across (its joined cell's furthest atom, of O, moved 0.15 Å; less sure, for charge in r²SCAN's own bands)"], "bonding": "shortest distance across 1.84 Å (Al–O, the film's atom first); contacts within 1.17 times their covalent radii and 0.7 Å of both atoms' shortest: Al–O 8.5 per nm² at 1.84–2.06 Å, Cu–Ga 5.7 per nm² at 2.33–2.91 Å", "structure": {"cell_A": [[6.079, 5.807, 0.0], [-6.079, 5.807, 0.0], [0.0, 0.0, 53.76]], "symbols": "O O Ga Ga O O Ga Ga O O O O Ga Ga O O Ga Ga O O O O Ga Ga O O Ga Ga O O O O Ga Ga O O Ga Ga O O O O Ga Ga O O Ga Ga O O O O Ga Ga O O Ga Ga O O O O Ga Ga O O Ga Ga O O O O Ga Ga O O Ga Ga O O O O Ga Ga O O Ga Ga O O O O Ga Ga O O Ga Ga O O O O Ga Ga O O Ga Ga O O O O Ga Ga O O Ga Ga O O O O Ga Ga O O Ga Ga O O O O Ga Ga O O Ga Ga O O O O Ga Ga O O Ga Ga O O O O Ga Ga O O Ga Ga O O Cu Cu Al Al Al Cu Cu Al Cu Al Cu Cu Al Al Al Cu Cu Al Cu Al Cu Cu Al Al Al Cu Cu Al Cu Al Cu Cu Al Al Al Cu Cu Al Cu Al Cu Cu Al Al Al Cu Cu Al Cu Al Cu Cu Al Al Al Cu Cu Al Cu Al Cu Cu Al Al Al Cu Cu Al Cu Al Cu Cu Al Al Al Cu Cu Al Cu Al Cu Cu Al Al Al Cu Cu Al Cu Al", "substrate_atoms": 160, "positions_from_the_learned_potential_A": [[-1.52, 7.03, 7.11], [4.56, 4.52, 7.13], [3.04, 5.78, 7.38], [-1.52, 8.67, 7.98], [-3.04, 8.66, 9.05], [-3.04, 5.8, 9.28], [4.56, 5.77, 10.29], [-0.0, 8.76, 11.0], [-1.52, 9.96, 11.13], [-1.52, 7.38, 11.2], [-3.04, 8.56, 13.02], [-0.0, 5.95, 13.11], [-1.52, 7.16, 13.19], [3.04, 4.34, 13.99], [-1.52, 10.11, 15.03], [-1.52, 7.29, 15.12], [-3.04, 7.25, 16.16], [4.56, 4.43, 16.96], [3.04, 5.64, 17.04], [3.04, 3.03, 17.13], [-1.52, 10.01, 18.96], [-1.52, 7.41, 19.05], [-3.04, 8.62, 19.13], [4.56, 5.8, 19.94], [3.04, 5.76, 20.98], [3.04, 2.94, 21.06], [-1.52, 8.71, 22.1], [-0.0, 5.89, 22.91], [-1.52, 7.1, 22.99], [4.56, 4.49, 23.07], [3.03, 5.7, 24.99], [0.02, 8.83, 24.97], [-1.5, 10.08, 25.02], [-3.04, 7.25, 25.77], [-1.49, 7.19, 26.8], [4.61, 4.42, 26.95], [3.05, 4.27, 27.88], [-1.62, 7.2, 28.66], [-3.0, 8.49, 28.74], [-3.08, 5.99, 28.79], [-4.56, 7.03, 7.11], [1.52, 4.52, 7.13], [-0.0, 5.78, 7.38], [1.52, 2.87, 7.98], [-0.0, 2.85, 9.05], [-0.0, 11.61, 9.28], [1.52, 5.77, 10.29], [3.04, 2.96, 11.0], [1.52, 4.15, 11.13], [1.52, 1.57, 11.2], [0.0, 2.75, 13.02], [-3.04, 5.95, 13.11], [-4.56, 7.16, 13.19], [0.0, 4.34, 13.99], [1.52, 4.3, 15.03], [1.52, 1.48, 15.12], [0.0, 1.44, 16.16], [1.52, 4.43, 16.96], [0.0, 5.64, 17.04], [-0.0, 3.03, 17.13], [1.52, 4.21, 18.96], [1.52, 1.6, 19.05], [0.0, 2.81, 19.13], [1.52, 5.8, 19.94], [-0.0, 5.76, 20.98], [-0.0, 2.94, 21.06], [1.52, 2.9, 22.1], [-3.04, 5.89, 22.91], [-4.56, 7.1, 22.99], [1.52, 4.49, 23.07], [0.03, 5.66, 24.92], [3.04, 3.1, 25.03], [1.5, 4.28, 25.04], [-0.09, 1.44, 25.85], [1.48, 1.43, 26.8], [1.47, 4.47, 26.99], [0.0, 4.35, 28.08], [-4.47, 7.28, 28.66], [0.44, 2.94, 29.2], [-5.8, 5.83, 29.14], [1.52, 7.03, 7.11], [-4.56, 4.52, 7.13], [-0.0, 11.58, 7.38], [1.52, 8.67, 7.98], [-0.0, 8.66, 9.05], [-0.0, 5.8, 9.28], [-4.56, 5.77, 10.29], [-3.04, 2.96, 11.0], [1.52, 9.96, 11.13], [1.52, 7.38, 11.2], [-0.0, 8.56, 13.02], [3.04, 5.95, 13.11], [1.52, 7.16, 13.19], [0.0, 10.15, 13.99], [1.52, 10.11, 15.03], [1.52, 7.29, 15.12], [-0.0, 7.25, 16.16], [-4.56, 4.43, 16.96], [0.0, 11.45, 17.04], [-0.0, 8.84, 17.13], [1.52, 10.01, 18.96], [1.52, 7.41, 19.05], [0.0, 8.62, 19.13], [-4.56, 5.8, 19.94], [-0.0, 11.56, 20.98], [-0.0, 8.75, 21.06], [1.52, 8.71, 22.1], [3.04, 5.89, 22.91], [1.52, 7.1, 22.99], [-4.56, 4.49, 23.07], [-0.03, 11.47, 24.91], [-3.04, 3.01, 25.12], [1.52, 10.04, 25.01], [0.08, 7.25, 25.85], [1.48, 7.26, 27.14], [1.46, 10.15, 26.94], [-0.0, 10.16, 28.02], [1.43, 7.47, 29.09], [-0.29, 8.67, 29.12], [-0.43, 5.76, 29.21], [4.56, 7.03, 7.11], [-1.52, 4.52, 7.13], [-3.04, 5.78, 7.38], [-1.52, 2.87, 7.98], [3.04, 8.66, 9.05], [3.04, 5.8, 9.28], [-1.52, 5.77, 10.29], [-0.0, 2.96, 11.0], [-1.52, 4.15, 11.13], [-1.52, 1.57, 11.2], [3.04, 8.56, 13.02], [-0.0, 0.14, 13.11], [4.56, 7.16, 13.19], [-3.04, 4.34, 13.99], [-1.52, 4.3, 15.03], [-1.52, 1.48, 15.12], [3.04, 7.25, 16.16], [-1.52, 4.43, 16.96], [-3.04, 5.64, 17.04], [-3.04, 3.03, 17.13], [-1.52, 4.21, 18.96], [-1.52, 1.6, 19.05], [3.04, 8.62, 19.13], [-1.52, 5.8, 19.94], [-3.04, 5.76, 20.98], [-3.04, 2.94, 21.06], [-1.52, 2.9, 22.1], [-0.0, 0.08, 22.91], [4.56, 7.1, 22.99], [-1.52, 4.49, 23.07], [-3.03, 5.62, 24.92], [-0.02, 3.04, 24.99], [-1.52, 4.23, 25.03], [3.04, 7.23, 26.06], [4.59, 7.22, 27.15], [-1.47, 4.28, 27.0], [-3.05, 4.42, 27.88], [4.65, 7.0, 29.1], [2.81, 8.91, 29.11], [3.26, 5.58, 29.13], [1.02, 4.84, 46.65], [3.05, 3.25, 46.62], [1.02, 7.01, 45.44], [3.05, 5.2, 45.39], [1.02, 3.04, 45.08], [3.05, 6.83, 43.71], [1.02, 5.25, 43.72], [-3.03, 7.55, 42.46], [1.02, 3.15, 42.43], [3.05, 4.54, 42.42], [3.05, 6.83, 41.15], [1.02, 5.24, 41.09], [1.02, 3.21, 39.81], [1.02, 7.06, 39.6], [3.05, 5.1, 39.39], [3.05, 3.07, 38.11], [1.02, 1.48, 38.05], [1.02, 3.74, 36.77], [3.05, 5.16, 36.75], [1.02, 6.57, 36.74], [3.05, 3.03, 35.48], [1.02, 1.46, 35.43], [3.05, 5.23, 34.14], [1.03, 3.29, 33.95], [0.96, 7.07, 33.79], [1.05, 5.05, 32.41], [3.05, 3.52, 32.32], [3.01, 5.61, 30.93], [-1.25, 1.46, 31.43], [0.88, 2.87, 31.02], [-1.0, 10.65, 46.65], [1.02, 9.05, 46.62], [-1.0, 1.21, 45.44], [-5.06, 5.2, 45.39], [-1.01, 8.85, 45.08], [1.02, 1.03, 43.71], [5.07, 5.25, 43.72], [1.02, 7.55, 42.46], [-1.0, 8.95, 42.43], [1.02, 10.35, 42.42], [1.02, 1.02, 41.15], [5.08, 5.24, 41.09], [-1.0, 9.02, 39.81], [-1.0, 1.25, 39.6], [-5.05, 5.1, 39.39], [1.02, 8.88, 38.11], [-1.0, 7.28, 38.05], [-1.0, 9.55, 36.77], [-5.06, 5.16, 36.75], [5.08, 6.57, 36.74], [1.04, 8.84, 35.45], [-1.01, 7.28, 35.43], [-4.97, 5.22, 34.18], [-1.01, 9.11, 33.94], [-0.94, 1.26, 33.79], [5.03, 5.05, 32.38], [1.03, 9.42, 32.38], [-5.23, 5.83, 31.06], [-3.03, 7.21, 31.17], [-0.85, 8.65, 31.02], [-3.03, 4.84, 46.65], [-1.01, 3.25, 46.62], [-3.03, 7.01, 45.44], [-1.0, 5.2, 45.39], [-3.03, 3.04, 45.08], [-1.0, 6.83, 43.71], [-3.03, 5.25, 43.72], [-1.0, 1.74, 42.46], [-3.03, 3.15, 42.43], [-1.0, 4.54, 42.42], [-1.0, 6.83, 41.15], [-3.03, 5.24, 41.09], [-3.03, 3.21, 39.81], [-3.03, 7.06, 39.6], [-1.0, 5.1, 39.39], [-1.0, 3.07, 38.11], [3.05, 7.28, 38.05], [-3.03, 3.74, 36.77], [-1.0, 5.16, 36.75], [-3.03, 6.57, 36.74], [-1.02, 3.04, 35.45], [3.05, 7.27, 35.44], [-1.09, 5.23, 34.19], [-3.03, 3.14, 33.78], [-3.03, 7.15, 33.7], [-3.03, 5.11, 32.36], [-1.0, 3.62, 32.41], [-0.85, 5.8, 31.05], [1.27, 7.22, 31.42], [-2.99, 3.06, 30.89]], "relaxed_positions_A": [[-1.52, 7.03, 7.11], [4.56, 4.52, 7.13], [3.04, 5.78, 7.38], [-1.52, 8.67, 7.98], [-3.04, 8.66, 9.05], [-3.04, 5.8, 9.28], [4.56, 5.77, 10.29], [-0.0, 8.76, 11.0], [-1.52, 9.96, 11.13], [-1.52, 7.38, 11.2], [-3.04, 8.56, 13.02], [0.0, 5.95, 13.11], [-1.52, 7.16, 13.19], [3.04, 4.34, 13.99], [-1.52, 10.11, 15.03], [-1.52, 7.29, 15.12], [-3.04, 7.25, 16.16], [4.56, 4.43, 16.96], [3.04, 5.64, 17.04], [3.04, 3.03, 17.13], [-1.52, 10.01, 18.96], [-1.52, 7.41, 19.05], [-3.04, 8.62, 19.13], [4.56, 5.8, 19.94], [3.04, 5.76, 20.98], [3.04, 2.94, 21.06], [-1.52, 8.71, 22.1], [0.0, 5.89, 22.91], [-1.52, 7.1, 22.99], [4.56, 4.49, 23.07], [3.03, 5.7, 24.94], [0.02, 8.83, 24.94], [-1.5, 10.07, 25.03], [-3.04, 7.25, 25.84], [-1.46, 7.17, 26.8], [4.61, 4.45, 26.92], [3.05, 4.31, 27.89], [-1.62, 7.2, 28.7], [-2.99, 8.49, 28.62], [-3.09, 6.0, 28.71], [-4.56, 7.03, 7.11], [1.52, 4.52, 7.13], [-0.0, 5.78, 7.38], [1.52, 2.87, 7.98], [-0.0, 2.85, 9.05], [-0.0, 11.61, 9.28], [1.52, 5.77, 10.29], [3.04, 2.96, 11.0], [1.52, 4.15, 11.13], [1.52, 1.57, 11.2], [0.0, 2.75, 13.02], [-3.04, 5.95, 13.11], [-4.56, 7.16, 13.19], [0.0, 4.34, 13.99], [1.52, 4.3, 15.03], [1.52, 1.48, 15.12], [0.0, 1.44, 16.16], [1.52, 4.43, 16.96], [0.0, 5.64, 17.04], [0.0, 3.03, 17.13], [1.52, 4.21, 18.96], [1.52, 1.6, 19.05], [0.0, 2.81, 19.13], [1.52, 5.8, 19.94], [0.0, 5.76, 20.98], [0.0, 2.94, 21.06], [1.52, 2.9, 22.1], [-3.04, 5.89, 22.91], [-4.56, 7.1, 22.99], [1.52, 4.49, 23.07], [0.02, 5.66, 24.89], [3.04, 3.08, 25.01], [1.5, 4.27, 25.06], [-0.09, 1.44, 25.85], [1.46, 1.44, 26.8], [1.47, 4.5, 26.97], [0.0, 4.35, 28.08], [-4.46, 7.28, 28.68], [0.49, 2.97, 29.2], [-5.79, 5.83, 29.11], [1.52, 7.03, 7.11], [-4.56, 4.52, 7.13], [-0.0, 11.58, 7.38], [1.52, 8.67, 7.98], [-0.0, 8.66, 9.05], [-0.0, 5.8, 9.28], [-4.56, 5.77, 10.29], [-3.04, 2.96, 11.0], [1.52, 9.96, 11.13], [1.52, 7.38, 11.2], [0.0, 8.56, 13.02], [3.04, 5.95, 13.11], [1.52, 7.16, 13.19], [0.0, 10.15, 13.99], [1.52, 10.11, 15.03], [1.52, 7.29, 15.12], [0.0, 7.25, 16.16], [-4.56, 4.43, 16.96], [0.0, 11.45, 17.04], [0.0, 8.84, 17.13], [1.52, 10.01, 18.96], [1.52, 7.41, 19.05], [0.0, 8.62, 19.13], [-4.56, 5.8, 19.94], [0.0, 11.56, 20.98], [0.0, 8.75, 21.06], [1.52, 8.71, 22.1], [3.04, 5.89, 22.91], [1.52, 7.1, 22.99], [-4.56, 4.49, 23.07], [-0.02, 11.47, 24.88], [-3.03, 3.0, 25.05], [1.52, 10.03, 25.03], [0.09, 7.25, 25.86], [1.5, 7.27, 27.11], [1.48, 10.13, 26.93], [-0.0, 10.16, 28.0], [1.42, 7.5, 29.11], [-0.29, 8.67, 29.09], [-0.49, 5.71, 29.22], [4.56, 7.03, 7.11], [-1.52, 4.52, 7.13], [-3.04, 5.78, 7.38], [-1.52, 2.87, 7.98], [3.04, 8.66, 9.05], [3.04, 5.8, 9.28], [-1.52, 5.77, 10.29], [-0.0, 2.96, 11.0], [-1.52, 4.15, 11.13], [-1.52, 1.57, 11.2], [3.04, 8.56, 13.02], [0.0, 0.14, 13.11], [4.56, 7.16, 13.19], [-3.04, 4.34, 13.99], [-1.52, 4.3, 15.03], [-1.52, 1.48, 15.12], [3.04, 7.25, 16.16], [-1.52, 4.43, 16.96], [-3.04, 5.64, 17.04], [-3.04, 3.03, 17.13], [-1.52, 4.21, 18.96], [-1.52, 1.6, 19.05], [3.04, 8.62, 19.13], [-1.52, 5.8, 19.94], [-3.04, 5.76, 20.98], [-3.04, 2.94, 21.06], [-1.52, 2.9, 22.1], [0.0, 0.08, 22.91], [4.56, 7.1, 22.99], [-1.52, 4.49, 23.07], [-3.04, 5.63, 24.9], [-0.02, 3.03, 24.95], [-1.52, 4.24, 25.05], [3.04, 7.24, 26.04], [4.58, 7.22, 27.11], [-1.47, 4.26, 26.98], [-3.04, 4.4, 27.9], [4.65, 7.0, 29.12], [2.81, 8.92, 29.16], [3.28, 5.57, 29.18], [1.02, 4.85, 46.73], [3.05, 3.26, 46.69], [1.02, 7.02, 45.51], [3.05, 5.21, 45.47], [1.02, 3.05, 45.15], [3.05, 6.85, 43.78], [1.02, 5.27, 43.79], [-3.03, 7.56, 42.53], [1.02, 3.16, 42.5], [3.05, 4.55, 42.5], [3.05, 6.84, 41.22], [1.02, 5.25, 41.17], [1.02, 3.22, 39.88], [1.02, 7.07, 39.67], [3.05, 5.11, 39.47], [3.05, 3.08, 38.18], [1.02, 1.49, 38.13], [1.02, 3.75, 36.85], [3.05, 5.17, 36.83], [1.02, 6.58, 36.81], [3.05, 3.04, 35.56], [1.02, 1.46, 35.48], [3.04, 5.2, 34.18], [1.04, 3.28, 33.97], [1.0, 7.09, 33.82], [1.05, 5.06, 32.44], [3.05, 3.52, 32.31], [3.03, 5.64, 31.0], [-1.21, 1.46, 31.43], [0.9, 2.88, 31.04], [-1.0, 10.66, 46.73], [1.02, 9.06, 46.69], [-1.01, 1.22, 45.51], [-5.06, 5.21, 45.47], [-1.01, 8.86, 45.15], [1.02, 1.04, 43.78], [5.07, 5.27, 43.79], [1.02, 7.56, 42.53], [-1.01, 8.97, 42.5], [1.02, 10.36, 42.5], [1.02, 1.04, 41.22], [5.08, 5.25, 41.17], [-1.0, 9.03, 39.88], [-1.0, 1.26, 39.67], [-5.06, 5.11, 39.47], [1.02, 8.89, 38.18], [-1.0, 7.29, 38.13], [-1.0, 9.56, 36.85], [-5.06, 5.17, 36.83], [5.08, 6.58, 36.81], [1.03, 8.86, 35.51], [-1.0, 7.27, 35.47], [-5.0, 5.22, 34.2], [-1.02, 9.1, 33.97], [-0.98, 1.28, 33.82], [5.04, 5.07, 32.42], [1.02, 9.4, 32.39], [-5.2, 5.82, 31.08], [-3.03, 7.22, 31.21], [-0.88, 8.64, 31.05], [-3.03, 4.85, 46.73], [-1.01, 3.26, 46.69], [-3.03, 7.02, 45.51], [-1.01, 5.21, 45.47], [-3.04, 3.05, 45.15], [-1.0, 6.85, 43.78], [-3.03, 5.27, 43.79], [-1.0, 1.76, 42.53], [-3.03, 3.16, 42.5], [-1.0, 4.55, 42.5], [-1.0, 6.84, 41.22], [-3.03, 5.25, 41.17], [-3.03, 3.22, 39.88], [-3.03, 7.07, 39.67], [-1.0, 5.11, 39.47], [-1.0, 3.08, 38.18], [3.05, 7.29, 38.13], [-3.03, 3.75, 36.85], [-1.0, 5.17, 36.83], [-3.03, 6.58, 36.81], [-1.01, 3.05, 35.51], [3.05, 7.26, 35.47], [-1.06, 5.23, 34.22], [-3.03, 3.21, 33.86], [-3.03, 7.16, 33.73], [-3.04, 5.11, 32.38], [-1.0, 3.6, 32.43], [-0.87, 5.78, 31.07], [1.22, 7.22, 31.42], [-3.01, 3.04, 30.98]], "largest_force_eV_per_A": 0.017}, "notes_on_the_results": {"warnings": ["The Fermi level has reached r²SCAN's own conduction band, whose carriers hold it back, so the barriers are less sure. The edges are read just behind the relaxed atoms.", "A negative barrier's size isn't reliable, since the edges were corrected after the charge had settled, and the k-mesh misses the band's extremum. It means that there is little or no barrier, and that the other is about the gap."]}, "run_times": ["structure search with the learned potential PET-MAD and D3 (250 atoms): 669 s on 16 vCPUs (AMD EPYC).", "r²SCAN+rVV10 potentials and edges of a bulk crystal in our DFT code (10 atoms): 6 s on 16 vCPUs (AMD EPYC).", "HSE06 band edges of a bulk crystal in our DFT code (10 atoms): 10 s on 16 vCPUs (AMD EPYC).", "r²SCAN+rVV10 relaxation of a slab in our DFT code, 7 runs (90 to 250 atoms): 86 to 745 s each on 16 vCPUs (AMD EPYC, Intel Xeon).", "r²SCAN+rVV10 single point of a slab in our DFT code, 3 runs (250 atoms): 376 to 440 s each on 60 vCPUs (Intel Xeon).", "r²SCAN+rVV10 single point of a slab in our DFT code, 4 runs (90 to 160 atoms): 60 to 338 s each on 16 vCPUs (AMD EPYC, Intel Xeon)."]}